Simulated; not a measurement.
{"property": "ideal hydrostatic tensile strength", "host": "ZnO", "host_structure": "wurtzite", "load": "hydrostatic tension", "series": ["Ideal strengths of wurtzite ZnO", "The ideal strength of crystals in hydrostatic tension"], "definition": "The crystal is expanded, with its atoms relaxed and its shape set so that the stress is the same in every direction. The strain is the mean linear one. The x axis is along [2 -1 -1 0]. The ideal strength is the first peak of the true stress against the engineering strain, along a path that keeps the cell's periodicity and the symmetry that the load leaves. It is an upper bound for a crystal with no defects, and real ones usually fail far below it.", "method": "r²SCAN, PBEsol and RPBE each relaxed the crystal and followed its own path, in VASP 6.6.1 (a patched build), in a cell of 4 atoms with 3,000 k-points and Gaussian smearing of 0.1 eV. All values are from plane waves to 600 eV and the PAW datasets Zn_GW and O_GW_new. Stresses were corrected for the basis's Pulay stress. An optimiser of ours relaxed whatever the load's symmetry leaves free, until what was left should change the stress by about 1% or 0.02 GPa, though a point, even the peak, can be some 6% high where the crystal is about to give way. The highest point was then nudged, within that symmetry, and relaxed again more tightly. A fall of under 2% or 0.03 GPa isn't counted as a peak. The peak is the highest calculated point, so its strain can be off by half a step, and its stress can be about 2% low. HSE06 is a single point at r²SCAN's peak, on 144 k-points. Its stress is the slope of its energy along that path, with r²SCAN's change to the finer mesh added, so it only estimates its own peak. The runs had no spin. r²SCAN's path was tested near its highest stress, and further back if it was unstable there. The test took the phonons by finite displacements (Phonopy), at the 8 wavevectors of a supercell of 32 atoms with 64 k-points, and long waves in every direction from the elastic constants under that stress. It misses instabilities at other wavevectors, and any that has healed by that strain. Wavevectors are in the conventional cell's reciprocal vectors. Gaps are those on the k-mesh. There is no spin–orbit coupling, zero-point motion or temperature.", "known_errors": "Values of this sort haven't been checked against measurements. In a sample of cases, a finer k-mesh with less smearing moved most peaks by under 1%, but several metals' by up to 7%. Where a curve pauses, the mesh can also decide whether that pause counts as the first peak, and so change the value severalfold. Single points in a second code, our DFT code, on the same structures gave most peak stresses within 2%, and all over 1 GPa within 6%. Where PBEsol's peak was estimated in the same way as HSE06's, as a test, it missed that functional's own by 1% at the median, but by over 10% in a few cases.", "peak_stress_GPa": {"r2SCAN": 22.9, "PBEsol": 21.8, "RPBE": 16.1, "HSE06": 21.7}, "agreement": "The methods span 6.8 GPa, or 33% of their mean size.", "strain_at_the_peak_percent": {"r2SCAN": 10.2, "PBEsol": 10.0, "RPBE": 8.2}, "how_the_path_ends": {"r2SCAN": "The stress falls steeply or the crystal gives way between the peak and a strain of 10.5%.", "PBEsol": "The stress falls steeply or the crystal gives way between the peak and a strain of 10.2%.", "RPBE": "The stress falls steeply or the crystal gives way between the peak and a strain of 8.5%."}, "earlier_instability": "In r²SCAN no tested phonon or long wave is clearly unstable at a strain of 10.0%, where the stress is 100% of its highest.", "peak_stress_over_three_times_the_bulk_modulus_r2SCAN": 0.051, "unstrained_crystal": {"space_group": "P6_3mc (186)", "conventional_cell_to_which_the_indices_refer": {"r2SCAN": {"a_ang": 3.24, "c_ang": 5.217, "gamma": 120.0}, "PBEsol": {"a_ang": 3.231, "c_ang": 5.217, "gamma": 120.0}, "RPBE": {"a_ang": 3.32, "c_ang": 5.356, "gamma": 120.0}}, "three_times_the_bulk_modulus_from_the_elastic_constants_r2SCAN_GPa": 450, "the_same_from_a_parabola_through_the_path's_first_three_points_r2SCAN_GPa": 445, "structure_r2SCAN": {"cell_ang": [[3.24, 0.0, 0.0], [-1.62, 2.806, 0.0], [0.0, 0.0, 5.217]], "atoms_ang": ["Zn 0.000 1.871 -0.008", "Zn 1.620 0.935 2.601", "O 0.000 1.871 1.974", "O 1.620 0.935 4.583"]}}, "path_r2SCAN": {"columns": ["strain_percent", "stress_GPa", "energy_meV_per_atom", "volume_change_percent", "the_Zn–O_bond_that_stretches_most_ang", "gap_eV"], "rows": ["0.0 | -0.01 | 0.0 | 0.0 | 1.982 | 1.23", "0.8 | 3.38 | 3.3 | 2.4 | 1.998 | 1.19", "2.0 | 7.77 | 19.2 | 6.1 | 2.021 | 1.14", "4.0 | 13.5 | 70.8 | 12.5 | 2.061 | 1.04", "6.0 | 17.8 | 148.8 | 19.1 | 2.1 | 0.94", "8.0 | 20.8 | 247.9 | 26.0 | 2.14 | 0.84", "10.0 | 22.8 | 363.7 | 33.1 | 2.182 | 0.74", "10.2 | 22.9 | 378.8 | 34.0 | 2.241 | 0.74"]}, "tests_of_stability_r2SCAN": {"columns": ["strain_percent", "lowest_phonon", "stiffness_of_the_softest_long_wave_GPa"], "rows": ["10.0 | 2.02 THz at q = (0, 0, 0.5) | 22.6"]}, "path_PBEsol_strain_percent_and_stress_GPa": "0.0 0.0; 0.8 3.3; 2.0 7.61; 4.0 13.1; 6.0 17.1; 8.0 20.0; 10.0 21.8", "path_RPBE_strain_percent_and_stress_GPa": "0.0 -0.01; 0.8 2.65; 2.0 6.03; 4.0 10.5; 6.0 13.7; 8.0 16.0; 8.2 16.1", "at_the_highest_stress_r2SCAN": {"space_group": "P6_3mc (186)", "stresses_xx_yy_zz_yz_xz_xy_GPa_tension_positive": [22.9, 22.9, 22.8, 0.0, 0.0, 0.0], "bonds_in_the_cell_with_their_lengths_unstrained_and_here_ang": ["2 Zn–O: 1.98 to 2.24", "6 Zn–O: 1.97 to 2.16"], "structure": {"cell_ang": [[3.552, 0.0, 0.0], [-1.776, 3.077, 0.0], [0.0, 0.0, 5.815]], "atoms_ang": ["Zn 0.000 2.051 -0.024", "Zn 1.776 1.026 2.883", "O 0.000 2.051 2.216", "O 1.776 1.026 5.124"]}}, "gaps_there_on_HSE06's_mesh_eV": {"HSE06": 1.77, "r2SCAN": 0.73}, "run_times": ["r²SCAN relaxation of the crystal, in VASP (4 atoms): 609 s on 16 vCPUs (AMD EPYC).", "r²SCAN relaxations along the path, in VASP, 7 runs (4 atoms): 1,034 to 1,422 s each on 16 vCPUs (AMD EPYC, Intel Xeon).", "HSE06 single point at the peak, in VASP (4 atoms): 507 s on 32 vCPUs (AMD EPYC).", "r²SCAN single point at the peak, in VASP (4 atoms): 21 s on 16 vCPUs (AMD EPYC).", "r²SCAN phonons and stiffness of the unstrained crystal, in VASP (32 atoms): 4,024 s on 32 vCPUs (AMD EPYC).", "r²SCAN phonons and stiffness of the strained crystal, in VASP (32 atoms): 2,904 s on 32 vCPUs (AMD EPYC).", "PBEsol relaxation of the crystal, in VASP (4 atoms): 155 s on 16 vCPUs (AMD EPYC).", "PBEsol relaxations along the path, in VASP, 3 runs (4 atoms): 626 to 1,255 s each on 16 vCPUs (AMD EPYC, Intel Xeon).", "RPBE relaxation of the crystal, in VASP (4 atoms): 67 s on 16 vCPUs (Intel Xeon).", "RPBE relaxations along the path, in VASP, 2 runs (4 atoms): 1,077 to 1,403 s each on 16 vCPUs (AMD EPYC)."]}